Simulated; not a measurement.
{"reaction": "CuI + H2O2 → Cu(OOH) + HI", "what": "Protolysis in the gas: the OOH of H2O2 takes the place of I on Cu, and that leaves with its H.", "about": "One reaction of two uncharged molecules in the gas. The first is a precursor for atomic layer or chemical vapour deposition, a fragment of one or the product of its earlier exchanges, and the other a co-reactant, etchant, by-product or radical that it may meet. Such reactions run where doses overlap, and are only analogues of those on a surface. The reaction was listed by rule, so the same pair may react faster in another way, and its molecules may never have been made. Each is taken as a monomer, though some, such as BH3 and many of Al's, dimerise. Formulas show which atoms are joined, and no multiple bonds.", "method": {"program": "PySCF 2.15.1, in Gaussian basis sets with density fitting. Elements beyond Kr have scalar-relativistic core potentials, and lighter ones no relativity.", "search": "The learned potential OrbMol-v2 searched each molecule's shapes, conformers and spins. It sought the path from random guesses with the bonds half made, and by drawing the free molecules together, and followed each saddle down on both sides. Isomers of one complex are taken to interconvert freely.", "structures": "The lowest few forms of each molecule and the lowest path's saddles were relaxed in ωB97X-D3(BJ), in def2-TZVP with def2-SVP on C and H. So were that path's intermediates, and the reactants' complex and the deepest one where the potential binds them by over 34 kJ/mol, in one whole spin. That functional also gave the harmonic vibrations (by finite differences), the dipoles, the Mayer bond orders and the Hirshfeld charges, whose free atoms are spherical, spin-restricted Hartree–Fock ones.", "energies": "Single points on those structures in def2-TZVPD, with no counterpoise correction. ωB97M-V is the main method, and each molecule has the spin that is lowest in it. Open shells are unrestricted, and so is a singlet saddle, pair's complex or molecule with a partly filled d shell, where ωB97X-D3(BJ) finds that lower. Those states were tested for stability only in that functional, from which the others start. The d⁰ molecules of Cr, Ru and Os were tested too, unless a doubt says otherwise, but are taken as open shells only where all four functionals prefer that by 8 kJ/mol or more, since exact exchange favours it. Other singlet molecules are restricted and untested. r²SCAN has no exact exchange, and usually puts barriers too low. Spin–orbit coupling is left out, but for the levels of free O, OH and halogen atoms, which are from separate first-order PBE0 runs in our DFT code.", "CCSD(T)": "On restricted Hartree–Fock orbitals with a frozen core, in def2-TZVPP, plus MP2's change on going to def2-QZVPP. It isn't extrapolated to a complete basis. Transition metals' outer s and p shells, and the d shells of Ga to Br and In to I, are correlated in these valence bases with no counterpoise correction, which overbinds their saddles and complexes (by up to 26 kJ/mol, or 39%, in a few tests in MP2).", "thermal_terms": "Ideal gases at 1 bar, of rigid rotors with unscaled harmonic vibrations, each in one conformer. The entropy of modes under about 100 cm⁻¹ is damped by Grimme's formula. All the methods share these terms.", "rates": "Transition-state theory from the free reactants over each saddle, with Eckart's tunnelling. That is in series with their meeting, as hard spheres 5 Å across, and with the products' parting, by detailed balance with such a meeting (or for a single product, with its falling apart at kT/h). They're forward rates, in the limit of high pressure, with any complex in a steady state. An error of 10 kJ/mol changes one eightfold at 300 °C. The shared entropies' error can be tenfold too, and isn't in the spread."}, "known_errors": ["Against measurements on small molecules, ωB97M-V missed three of our five marks. Its reaction enthalpies are off by 7 kJ/mol on average (8%) in 27 cases with no transition metal, which passed, and by 20 (24%) in 14 with one, which missed. Its 16 rates of abstraction are off threefold on average, which passed. Its 12 other rates are off twentyfold, and their changes between like cases by 106%, which missed. The worst are its only two of transition metals: Ti(NMe2)4 with NH3 is ten million times too slow, for no known reason, and Fe(CO)4 with H2, which changes spin, 20,000 times too fast. Its 20 activation energies are off by 7 kJ/mol (42%), which missed. In that order CCSD(T), which lacks that Ti case, is off by 6%, 16%, elevenfold, eightfold and 21%. Four more cases have no calculated rate. Nearly all the rates are of silanes and germanes, and none is of Mo, W, Ru, Rh or Ir, nor of an exchange between centres, a silylation, an addition to an oxo or a transfer of O.", "In 47 random cases with a rate, most of them small, a separate search from other random starts gave one over ten times higher in 1 (2%), by 300,000 times, and over ten times lower in 2.", "DFT refines only the potential's lowest saddle for a stage, unless that fails. "], "molecules": {"CuI": {"spin": "singlet", "reacting_bonds": ["Cu–I 2.37 Å, order 1.04"], "charges_e": ["Cu +0.36"], "dipole_D": 5.15, "symmetry_number": 1}, "H2O2": {"spin": "singlet", "reacting_bonds": ["H–O 0.97 Å, order 0.98"], "dipole_D": 1.85, "symmetry_number": 2}, "Cu(OOH)": {"spin": "singlet", "reacting_bonds": ["Cu–O 1.82 Å, order 0.82; summed over that group's 2 donor atoms, 0.86"], "charges_e": ["Cu +0.43"], "dipole_D": 4.51, "symmetry_number": 1}, "HI": {"spin": "singlet", "reacting_bonds": ["H–I 1.61 Å, order 0.99"], "dipole_D": 0.51, "symmetry_number": 1}}, "reaction_enthalpy_at_298_K_kJ_mol": {"ωB97M-V": 157.4, "PW6B95-D3(BJ)": 160.3, "PBE0-D3(BJ)": 162.6, "r²SCAN-D4": 138.6, "CCSD(T)": 155.0, "range": "24.0 kJ/mol, 16% of their mean size", "signs": "agree"}, "of_which_zero_point_kJ_mol": -15.2, "reaction_entropy_at_298_K_J_mol_K": 8.0, "ωB97M-V_reaction_free_energy_at_1_bar_kJ_mol": {"100 °C": 154.4, "200 °C": 153.4, "300 °C": 152.3, "400 °C": 151.1}, "paths": [{"whole_spin": "singlet", "tries": 64, "path": "The lowest found. A lower one may exist.", "stages": [{"no_barrier": "On the potential the free products can fall together into the reactants' complex with no barrier. ωB97X-D3(BJ) single points at 26 places on that approach, from +0 to -282 kJ/mol over those molecules in their lowest spins, show none over 4 kJ/mol, though one between two of them wouldn't show, and that functional and basis tend to bind more than ωB97M-V does."}], "lowest_complexes_found": [{"what": "the reactants' complex", "enthalpy_over_the_free_reactants_at_298_K_kJ_mol": {"ωB97M-V": -83.6, "PW6B95-D3(BJ)": -78.9, "PBE0-D3(BJ)": -83.2, "r²SCAN-D4": -103.2, "range": "24.3 kJ/mol, 28% of their mean size", "signs": "agree"}, "entropy_at_298_K_J_mol_K": -129.0, "parting": ["Cu–I 2.37 Å, order 1.04", "H–O 0.97 Å, order 0.94"], "forming": ["Cu–O 2.00 Å, order 0.32", "H–I 4.86 Å, order 0.00"], "charge_on_the_first_reactants_atoms_e": -0.19}]}], "rates": {"no_saddle": "The methods enter only by the reaction's free energy, so their agreement says nothing of the rate's error.", "°C": [100, 200, 300, 400], "log10_rate_constant_cm3_per_molecule_and_s": {"ωB97M-V": [-31.1, -26.4, -23.3, -21.1], "PW6B95-D3(BJ)": [-31.5, -26.7, -23.6, -21.4], "PBE0-D3(BJ)": [-31.9, -27.0, -23.8, -21.5], "r²SCAN-D4": [-28.5, -24.3, -21.6, -19.7], "CCSD(T)": [-30.8, -26.1, -23.1, -20.9], "range": [3.4, 2.7, 2.2, 1.8]}, "ωB97M-V_log10_chance_per_collision": [-21.8, -17.1, -14.0, -11.9], "ωB97M-V_limited_at_300_°C_by": "the products' parting, so this is only a ceiling, and the need to line up can make the real rate far lower"}, "run_times": ["search over shapes, conformers and spins, with the learned potential OrbMol-v2, 4 runs (2 to 4 atoms): 7 to 14 s each on 4 vCPUs (AMD EPYC, Intel Xeon).", "ωB97X-D3(BJ) relaxations and vibrations, and single points in four functionals, in PySCF, 2 runs (2 to 4 atoms): 67 to 210 s each on 16 vCPUs (AMD EPYC).", "ωB97X-D3(BJ) relaxations and vibrations, and single points in four functionals, in PySCF, 2 runs (2 to 4 atoms): 11 to 23 s each on 4 vCPUs (AMD EPYC).", "search for a reaction's path, with the learned potential OrbMol-v2 (6 atoms): 74 s on 16 vCPUs (Intel Xeon).", "ωB97X-D3(BJ) single points along a path, in PySCF (6 atoms): 265 s on 8 vCPUs (AMD EPYC).", "ωB97X-D3(BJ) relaxation of a complex, its vibrations, and single points in four functionals, in PySCF (6 atoms): 214 s on 8 vCPUs (AMD EPYC).", "CCSD(T) in a triple-zeta basis, and MP2 in that and a quadruple-zeta one, in PySCF, 4 runs (2 to 4 atoms): 5 to 90 s each on 4 vCPUs (AMD EPYC)."]}